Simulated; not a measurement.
{"series": "added HX (2.8 per nm², or 1/4 for each (1×1) cell of the unreconstructed face), on bare MgO(100)", "what_changes": "the halogen X", "about": "These values are gathered from the members' own records, and the series may have further members that aren't given here. A pair of members is compared in the methods that have both. The methods disagree on it if two put it in opposite orders, each by more than any stated margin, and it's otherwise too close to tell if one is within that margin. Signs are counted likewise. A percentage is null where the mean size is within the margin. Agreement between methods doesn't show that they're right.", "quantities": [{"quantity": "the mean energy of HX(g) → HX(surface, split or whole), in eV", "methods_and_checks": ["r²SCAN+rVV10, on the lowest structures that a search on learned potentials and DFT's relaxations found. A mean or a change counts from the starting surface. RPBE, rev-vdW-DF2 and HSE06 are single points on the r²SCAN+rVV10 structures and lattice, and of those only rev-vdW-DF2 has dispersion. The cell keeps the untreated lattice, so a modified layer can be strained. Energies have no zero-point, thermal or spin–orbit terms, and none is a barrier. These values haven't been checked against measurements."], "members": [{"member": "F", "note": "Back bonds broken in the cell: 7. Added atoms that lie beneath a neighbour, other than H on N, O or a halogen: 1. Atoms other than H, N, O, S and halogens that lie over 1.2 Å from the starting places that they best match: 1 Mg (up to 2.8 Å; 1 lifted by over 1.5 Å, and at most 2.1). Still whole: 0 of the 4 HF.", "r²SCAN+rVV10": -1.61, "RPBE": -1.08, "rev-vdW-DF2": -1.4, "HSE06": -1.4}, {"member": "Cl", "note": "Back bonds broken in the cell: 5. Added atoms that lie beneath a neighbour, other than H on N, O or a halogen: 0. Atoms other than H, N, O, S and halogens that lie over 1.2 Å from the starting places that they best match: 1 Mg (up to 5.0 Å; 1 lifted by over 1.5 Å, and at most 2.3). Still whole: 0 of the 4 HCl. New bonds among the surface's own atoms: 1 Mg–O.", "r²SCAN+rVV10": -1.44, "RPBE": -0.88, "rev-vdW-DF2": -1.23, "HSE06": -1.26}, {"member": "Br", "note": "Back bonds broken in the cell: 5. Added atoms that lie beneath a neighbour, other than H on N, O or a halogen: 0. Atoms other than H, N, O, S and halogens that lie over 1.2 Å from the starting places that they best match: 1 Mg (up to 5.1 Å; 1 lifted by over 1.5 Å, and at most 2.4). Still whole: 0 of the 4 HBr. New bonds among the surface's own atoms: 1 Mg–O.", "r²SCAN+rVV10": -1.49, "RPBE": -0.89, "rev-vdW-DF2": -1.26, "HSE06": -1.29}], "agreement": {"margin": 0.03, "all methods": {"on_each_member's_sign": {"agree": 3, "disagree": 0}, "on_each_pair's_order": {"agree": 2, "disagree": 0, "too_close_to_tell": 1}}, "RPBE against r²SCAN+rVV10": {"on_each_member's_sign": {"agree": 3, "disagree": 0}, "on_each_pair's_order": {"agree": 2, "disagree": 0, "too_close_to_tell": 1}, "mean_difference": 0.563, "mean_absolute_difference_as_percent_of_the_mean_size": 37.2, "mean_absolute_difference_in_changes_between_members_as_percent_of_their_mean_size": 41.2}, "rev-vdW-DF2 against r²SCAN+rVV10": {"on_each_member's_sign": {"agree": 3, "disagree": 0}, "on_each_pair's_order": {"agree": 2, "disagree": 0, "too_close_to_tell": 1}, "mean_difference": 0.217, "mean_absolute_difference_as_percent_of_the_mean_size": 14.3, "mean_absolute_difference_in_changes_between_members_as_percent_of_their_mean_size": 11.8}, "HSE06 against r²SCAN+rVV10": {"on_each_member's_sign": {"agree": 3, "disagree": 0}, "on_each_pair's_order": {"agree": 2, "disagree": 0, "too_close_to_tell": 1}, "mean_difference": 0.197, "mean_absolute_difference_as_percent_of_the_mean_size": 13.0, "mean_absolute_difference_in_changes_between_members_as_percent_of_their_mean_size": 17.6}}}, {"quantity": "the rise of the vacuum level over the slab's inside, in eV", "methods_and_checks": ["r²SCAN+rVV10, on the lowest structures that a search on learned potentials and DFT's relaxations found. A mean or a change counts from the starting surface. RPBE, rev-vdW-DF2 and HSE06 are single points on the r²SCAN+rVV10 structures and lattice, and of those only rev-vdW-DF2 has dispersion. The cell keeps the untreated lattice, so a modified layer can be strained. Energies have no zero-point, thermal or spin–orbit terms, and none is a barrier. These values haven't been checked against measurements. A rebuilt layer's shift of levels depends on the structure that its search ended in, which all the methods share. In 76 such layers a second search moved it by a mean 22% (0.24 eV) in r²SCAN+rVV10, and by up to 2 eV, with a change of sign. It moved 78 plain overlayers' shifts by a mean 4%, and seven of those by 0.05 to 0.5 eV."], "members": [{"member": "F", "r²SCAN+rVV10": 0.64, "RPBE": 0.64, "rev-vdW-DF2": 0.61, "HSE06": 0.69}, {"member": "Cl", "r²SCAN+rVV10": 1.62, "RPBE": 1.62, "rev-vdW-DF2": 1.54, "HSE06": 1.7}, {"member": "Br", "r²SCAN+rVV10": 1.82, "RPBE": 1.8, "rev-vdW-DF2": 1.72, "HSE06": 1.9}], "agreement": {"margin": 0.03, "all methods": {"on_each_member's_sign": {"agree": 3, "disagree": 0}, "on_each_pair's_order": {"agree": 3, "disagree": 0}}, "RPBE against r²SCAN+rVV10": {"on_each_member's_sign": {"agree": 3, "disagree": 0}, "on_each_pair's_order": {"agree": 3, "disagree": 0}, "mean_difference": -0.00667, "mean_absolute_difference_as_percent_of_the_mean_size": 0.5, "mean_absolute_difference_in_changes_between_members_as_percent_of_their_mean_size": 1.7}, "rev-vdW-DF2 against r²SCAN+rVV10": {"on_each_member's_sign": {"agree": 3, "disagree": 0}, "on_each_pair's_order": {"agree": 3, "disagree": 0}, "mean_difference": -0.07, "mean_absolute_difference_as_percent_of_the_mean_size": 5.1, "mean_absolute_difference_in_changes_between_members_as_percent_of_their_mean_size": 5.9}, "HSE06 against r²SCAN+rVV10": {"on_each_member's_sign": {"agree": 3, "disagree": 0}, "on_each_pair's_order": {"agree": 3, "disagree": 0}, "mean_difference": 0.07, "mean_absolute_difference_as_percent_of_the_mean_size": 5.1, "mean_absolute_difference_in_changes_between_members_as_percent_of_their_mean_size": 2.5}}}, {"quantity": "the energy to take off MgX₂(g), in eV", "methods_and_checks": ["r²SCAN+rVV10. Each value is one local removal from the lowest structure that a search found, with ligands from within 5 Å. What stays behind was only relaxed, so a value is an upper bound, and can jump by several eV between members with the atom that was within reach and how well its hole heals. All the methods share those structures, so their agreement doesn't make such a jump a trend in etching. None has been checked against a measurement. RPBE, rev-vdW-DF2 and HSE06 are single points on the r²SCAN+rVV10 structures and lattice, and of those only rev-vdW-DF2 has dispersion. The cell keeps the untreated lattice, so a modified layer can be strained. Energies have no zero-point, thermal or spin–orbit terms, and none is a barrier."], "members": [{"member": "F", "note": "Bonds cut: 1 Mg–O and 3 Mg–F. It had 2 of its 2 ligands already.", "r²SCAN+rVV10": 4.41, "RPBE": 2.91, "rev-vdW-DF2": 3.78, "HSE06": 3.81}, {"member": "Cl", "note": "Bonds cut: 1 Mg–O and 3 Mg–Cl. It had 2 of its 2 ligands already.", "r²SCAN+rVV10": 2.81, "RPBE": 1.57, "rev-vdW-DF2": 2.44, "HSE06": 2.18}, {"member": "Br", "note": "Bonds cut: 1 Mg–O and 3 Mg–Br. It had 2 of its 2 ligands already.", "r²SCAN+rVV10": 2.57, "RPBE": 1.28, "rev-vdW-DF2": 2.21, "HSE06": 1.89}], "agreement": {"margin": 0.03, "all methods": {"on_each_member's_sign": {"agree": 3, "disagree": 0}, "on_each_pair's_order": {"agree": 3, "disagree": 0}}, "RPBE against r²SCAN+rVV10": {"on_each_member's_sign": {"agree": 3, "disagree": 0}, "on_each_pair's_order": {"agree": 3, "disagree": 0}, "mean_difference": -1.34, "mean_absolute_difference_as_percent_of_the_mean_size": 41.2, "mean_absolute_difference_in_changes_between_members_as_percent_of_their_mean_size": 14.1}, "rev-vdW-DF2 against r²SCAN+rVV10": {"on_each_member's_sign": {"agree": 3, "disagree": 0}, "on_each_pair's_order": {"agree": 3, "disagree": 0}, "mean_difference": -0.453, "mean_absolute_difference_as_percent_of_the_mean_size": 13.9, "mean_absolute_difference_in_changes_between_members_as_percent_of_their_mean_size": 14.7}, "HSE06 against r²SCAN+rVV10": {"on_each_member's_sign": {"agree": 3, "disagree": 0}, "on_each_pair's_order": {"agree": 3, "disagree": 0}, "mean_difference": -0.637, "mean_absolute_difference_as_percent_of_the_mean_size": 19.5, "mean_absolute_difference_in_changes_between_members_as_percent_of_their_mean_size": 4.3}}}, {"quantity": "the energy to take off H₂O(g), in eV", "methods_and_checks": ["r²SCAN+rVV10. Each value is one local removal from the lowest structure that a search found, with ligands from within 5 Å. What stays behind was only relaxed, so a value is an upper bound, and can jump by several eV between members with the atom that was within reach and how well its hole heals. All the methods share those structures, so their agreement doesn't make such a jump a trend in etching. None has been checked against a measurement. RPBE, rev-vdW-DF2 and HSE06 are single points on the r²SCAN+rVV10 structures and lattice, and of those only rev-vdW-DF2 has dispersion. The cell keeps the untreated lattice, so a modified layer can be strained. Energies have no zero-point, thermal or spin–orbit terms, and none is a barrier."], "members": [{"member": "F", "note": "Bonds cut: 2 Mg–O and 1 O–H. It had 1 of its 2 ligands, and took 1 from other atoms.", "r²SCAN+rVV10": 2.15, "RPBE": 1.29, "rev-vdW-DF2": 1.84, "HSE06": 1.83}, {"member": "Cl", "note": "Bonds cut: 4 Mg–O and 1 O–H. It had 1 of its 2 ligands, and took 1 from other atoms.", "r²SCAN+rVV10": 1.85, "RPBE": 1.16, "rev-vdW-DF2": 1.65, "HSE06": 1.58}, {"member": "Br", "note": "Bonds cut: 4 Mg–O and 1 O–H. It had 1 of its 2 ligands, and took 1 from other atoms.", "r²SCAN+rVV10": 1.95, "RPBE": 1.25, "rev-vdW-DF2": 1.76, "HSE06": 1.66}], "agreement": {"margin": 0.03, "all methods": {"on_each_member's_sign": {"agree": 3, "disagree": 0}, "on_each_pair's_order": {"agree": 3, "disagree": 0}}, "RPBE against r²SCAN+rVV10": {"on_each_member's_sign": {"agree": 3, "disagree": 0}, "on_each_pair's_order": {"agree": 3, "disagree": 0}, "mean_difference": -0.75, "mean_absolute_difference_as_percent_of_the_mean_size": 37.8, "mean_absolute_difference_in_changes_between_members_as_percent_of_their_mean_size": 56.7}, "rev-vdW-DF2 against r²SCAN+rVV10": {"on_each_member's_sign": {"agree": 3, "disagree": 0}, "on_each_pair's_order": {"agree": 3, "disagree": 0}, "mean_difference": -0.233, "mean_absolute_difference_as_percent_of_the_mean_size": 11.8, "mean_absolute_difference_in_changes_between_members_as_percent_of_their_mean_size": 40.0}, "HSE06 against r²SCAN+rVV10": {"on_each_member's_sign": {"agree": 3, "disagree": 0}, "on_each_pair's_order": {"agree": 3, "disagree": 0}, "mean_difference": -0.293, "mean_absolute_difference_as_percent_of_the_mean_size": 14.8, "mean_absolute_difference_in_changes_between_members_as_percent_of_their_mean_size": 16.7}}}]}